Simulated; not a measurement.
{"formula": "Ag13In5", "space_group": "Pm", "property": "Bader charges", "method": {"name": "r²SCAN, with Bader's analysis of the density", "program": "our DFT code", "known_error": "In our tests on over 100 crystals, our DFT code's and VASP's mean charges of an element differed by 0.01 e in the median, and by about 0.3 e at most, in perchlorates, where our DFT code's match a calculation with all the electrons."}, "notes": ["Sites are numbered by element in the order of the structure's list, and are given only where an element's atoms differ by 0.05 e or more.", "A Bader charge is not an oxidation state: in a salt it's usually smaller, and in an alloy it also counts how the atoms share the space.", "Our own script averages the atoms' charges, and gives any maximum of the density on a bond between two like atoms of a non-metal or metalloid to those atoms.", "Electrons between the atoms, as in an electride, count as an atom's unless the density has a maximum there."], "structure": {"cell": {"a": 8.076, "b": 2.977, "c": 14.042, "beta": 90.07}, "sites": [["Ag", "1a", 0, 0, 0], ["Ag", "1a", 0.001, 0, 0.6905], ["Ag", "1a", 0.0433, 0, 0.3499], ["Ag", "1a", 0.5021, 0, 0.1935], ["Ag", "1a", 0.5097, 0, 0.4992], ["Ag", "1a", 0.5412, 0, 0.8452], ["Ag", "1a", 0.8511, 0, 0.5131], ["Ag", "1b", 0.1623, 0.5, 0.5266], ["Ag", "1b", 0.1695, 0.5, 0.1668], ["Ag", "1b", 0.2108, 0.5, 0.8451], ["Ag", "1b", 0.6696, 0.5, 0.0273], ["Ag", "1b", 0.6728, 0.5, 0.6611], ["Ag", "1b", 0.7153, 0.5, 0.3508], ["In", "1a", 0.3486, 0, 0.0128], ["In", "1a", 0.3498, 0, 0.6766], ["In", "1a", 0.85, 0, 0.1828], ["In", "1b", 0.3515, 0.5, 0.3487], ["In", "1b", 0.8485, 0.5, 0.8439]], "relaxed_in": "r²SCAN", "starting_structure": "a guess, made by putting other elements into another crystal's structure, and relaxing or resizing it with learned potentials"}, "values": {"mean_charges_e": {"Ag": -0.12, "In": 0.32}, "charges_of_unlike_sites_e": {"Ag1": -0.17, "Ag2": -0.13, "Ag3": -0.12, "Ag4": -0.17, "Ag5": -0.13, "Ag6": -0.17, "Ag7": -0.03, "Ag8": -0.08, "Ag9": -0.14, "Ag10": -0.14, "Ag11": -0.14, "Ag12": -0.08, "Ag13": -0.08}, "mean_basin_volumes_Å3": {"Ag": 18.7, "In": 18.9}}, "ground_state": {"method": "r²SCAN", "program": "our DFT code", "energy_above_hull_meV_per_atom": 39, "magnetic_order": "none"}, "notes_on_the_results": {"notes": ["The remaining notes are on the crystal's structure and ground state.", "The crystal's relaxation began in space group P1 with 18 atoms in the primitive cell, and ended within 0.03 Å of the higher symmetry of space group Pm."]}, "run_times": {"this_property": ["Our DFT code, r²SCAN single point with Bader charges (18 atoms, 252 k-points): 2.1 min on 16 vCPUs (Intel Xeon)."]}}